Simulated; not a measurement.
{"formula": "Ge2P2S6", "space_group": "Pc", "property": "band gap", "method": {"name": "HSE06, without phonons or spin–orbit coupling, but for the values that name the coupling", "program": "dft", "known_error": "In our tests on 150 semiconductors to which it gave 1 to 4 eV, HSE06 missed the measured gap by 0.3 eV on average, and was up to about 1 eV too narrow in ionic ones."}, "notes": ["HSE06's band edges were sought on its k-mesh, at points where the ground state's bands lie at or near their edges, and where its own levels pointed to a narrower gap. So a place that symmetry doesn't fix is usually taken from those bands, and is only rough.", "Coordinates of k are in the reciprocal axes of the conventional cell."], "structure": {"cell": {"a": 6.398, "b": 7.442, "c": 11.456, "beta": 123.29}, "sites": [["Ge", "2a", 0, 0.0947, 0], ["Ge", "2a", 0.4294, 0.3554, 0.4645], ["P", "2a", 0.8321, 0.1365, 0.2346], ["P", "2a", 0.8292, 0.3556, 0.3659], ["S", "2a", 0.0524, 0.4567, 0.8591], ["S", "2a", 0.2018, 0.0715, 0.3388], ["S", "2a", 0.4757, 0.4519, 0.276], ["S", "2a", 0.649, 0.0689, 0.7574], ["S", "2a", 0.6759, 0.2262, 0.0384], ["S", "2a", 0.9667, 0.2328, 0.5529]], "relaxed_in": "r²SCAN+rVV10", "starting_structure": "a guess, made by putting other elements into another crystal's structure, and relaxing or resizing it with learned potentials"}, "values": {"band_gap_eV": 2.89, "gap_type": "indirect", "valence_top_at": "zone-boundary point k = (0.5, 0, 0)", "conduction_bottom_at": "near k = (0.5, 0.21, 0)", "least_direct_gap_eV": 2.95, "least_direct_gap_at": "near k = (0.5, 0.08, 0)", "band_gap_with_spin_orbit_eV": 2.88}, "ground_state": {"method": "r²SCAN+rVV10", "program": "dft", "energy_above_hull_meV_per_atom": 19, "band_gap_eV": 2.35, "magnetic_order": "none"}, "notes_on_the_results": {"notes": ["At their nearest, the two edges' k-points lie 0.18 Å⁻¹ apart.", "The gap with spin–orbit coupling is HSE06's, less the 0.01 eV that the coupling takes from the gap in r²SCAN on this structure."]}, "run_times": {"this_property": ["HSE06 single point with band energies (20 atoms, 24 k-points, bands at 7 k-points): 64 s on 16 vCPUs (AMD EPYC).", "r²SCAN single point (20 atoms, 24 k-points): 17 s on 4 vCPUs (AMD EPYC).", "r²SCAN single point (20 atoms, 90 k-points): 13 s on 16 vCPUs (AMD EPYC).", "r²SCAN single point with band energies, 2 runs (20 atoms, 24 k-points): 14 s (bands at 33 k-points) and 28 s (bands at 75 k-points) on 16 vCPUs (AMD EPYC).", "r²SCAN single point with band energies (20 atoms, 24 k-points, bands at 9 k-points): 22 s on 4 vCPUs (AMD EPYC).", "r²SCAN+SOC single point with band energies (20 atoms, 24 k-points, with a search for the band edges over many further k-points): 2.2 min on 16 vCPUs (AMD EPYC).", "Together these used 70 vCPU-minutes.", "Of these, the runs added for a study of the band edges with spin–orbit coupling (methods run: r²SCAN, r²SCAN+SOC) used 53 vCPU-minutes.", "A calculation may also rest on runs that weren't added for it."]}}